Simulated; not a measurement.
{"series": "Single impacts of Ar at 50 eV on Si(100)-(2×1), with one Cl on each dimer atom, aimed at point 1 of an evenly scattered sequence", "what_changes": "the angle from the normal", "about": "These values are gathered from the members' own records, and the series may have further members that aren't given here. A pair of members is compared in the methods that have both. The methods disagree on it if two put it in opposite orders, each by more than any stated margin, and it's otherwise too close to tell if one is within that margin. Signs are counted likewise. A percentage is null where the mean size is within the margin. Agreement between methods doesn't show that they're right.", "quantities": [{"quantity": "the share of its energy that the projectile takes away, in %", "methods_and_checks": ["Each value is from one trajectory of a neutral atom into a slab at rest, by Born–Oppenheimer dynamics in VASP in the functional that is named. It hasn't been checked against measurements. The periodic cells are small, which can change what leaves and the damage. Such cells were tested against much larger ones with Ar, on a learned potential. Where either cell lost an atom off its top, both lost as many in about 70%. The counts of broken bonds differed by 28% of their mean. Bonds are judged by distance."], "members": [{"member": "0°", "note": "In r²SCAN: The Ar hasn't left by the end, when it's 3.3 Å beneath the host's top, with 0.0 eV of kinetic energy. Knocked out through the back: Si. The impact reaches the slab's back, so the slab wasn't relaxed. Its own record lists a doubt.", "r²SCAN": 0.0}, {"member": "30°", "note": "In r²SCAN: The Ar hasn't left by the end, when it's 2.5 Å beneath the host's top, with 0.1 eV of kinetic energy. Knocked out through the back: Si. The impact reaches the slab's back, so the slab wasn't relaxed. Its own record lists a doubt.", "r²SCAN": 0.0}, {"member": "55°", "note": "In r²SCAN: The Ar is reflected, and keeps 3.04 eV (6.1% of its energy). Knocked off the top: Cl. Once relaxed, atoms of the slab that have moved by over 1 Å: 1 Cl (it began 1.9 Å above the host's top), of which 1 took a like atom's place. The furthest move is 3.77 Å. Bonds between its remaining atoms that are broken: 1 Si–Cl. New ones: 1 Si–Cl (2.07 Å). Its own record lists a doubt.", "r²SCAN": 6.1, "PBEsol": 10.7, "RPBE": 7.0}, {"member": "75°", "note": "In r²SCAN: The Ar is reflected, and keeps 41.29 eV (82.6% of its energy). Nothing else leaves within 430 fs. No bond is left broken or new.", "r²SCAN": 82.6}]}, {"quantity": "the projectile's greatest depth beneath the host's highest atom, in Å", "methods_and_checks": ["Each value is from one trajectory of a neutral atom into a slab at rest, by Born–Oppenheimer dynamics in VASP in the functional that is named. It hasn't been checked against measurements."], "members": [{"member": "0°", "note": "Its own record lists a doubt.", "r²SCAN": 3.83}, {"member": "30°", "note": "Its own record lists a doubt.", "r²SCAN": 5.24}, {"member": "55°", "note": "Its own record lists a doubt.", "r²SCAN": 0.52, "PBEsol": 0.66, "RPBE": 0.52}, {"member": "75°", "r²SCAN": -3.4}]}, {"quantity": "the greatest kinetic energy of any of the slab's atoms, in eV", "methods_and_checks": ["Each value is from one trajectory of a neutral atom into a slab at rest, by Born–Oppenheimer dynamics in VASP in the functional that is named. It hasn't been checked against measurements."], "members": [{"member": "0°", "note": "Its own record lists a doubt.", "r²SCAN": 36.35}, {"member": "30°", "note": "Its own record lists a doubt.", "r²SCAN": 19.26}, {"member": "55°", "note": "Its own record lists a doubt.", "r²SCAN": 18.05, "PBEsol": 18.04, "RPBE": 18.21}, {"member": "75°", "r²SCAN": 3.17}]}, {"quantity": "the potential energy at the step with the greatest force on the projectile, in eV", "methods_and_checks": ["Single points in VASP on structures from one r²SCAN trajectory for each member, counted from the slab at rest and the projectile far away. All the methods share those structures, and what an impact leaves is partly chance, so their agreement doesn't make a jump between members a trend. No such energy has been checked against a measurement."], "members": [{"member": "0°", "note": "Its own record lists a doubt.", "r²SCAN": 24.5, "r²SCAN+rVV10": 24.32, "PBEsol": 23.48, "RPBE": 25.09}, {"member": "30°", "note": "Its own record lists a doubt.", "r²SCAN": 22.96, "r²SCAN+rVV10": 22.73, "PBEsol": 21.52, "RPBE": 23.62}, {"member": "55°", "note": "Its own record lists a doubt.", "r²SCAN": 17.17, "r²SCAN+rVV10": 17.02, "PBEsol": 16.12, "RPBE": 17.28}, {"member": "75°", "r²SCAN": 6.02, "r²SCAN+rVV10": 5.92, "PBEsol": 5.51, "RPBE": 6.19, "HSE06": 5.98}], "agreement": {"margin": 0.2, "all methods": {"on_each_member's_sign": {"agree": 4, "disagree": 0}, "on_each_pair's_order": {"agree": 6, "disagree": 0}}, "r²SCAN+rVV10 against r²SCAN": {"on_each_member's_sign": {"agree": 4, "disagree": 0}, "on_each_pair's_order": {"agree": 6, "disagree": 0}, "mean_difference": -0.165, "mean_absolute_difference_as_percent_of_the_mean_size": 0.9, "mean_absolute_difference_in_changes_between_members_as_percent_of_their_mean_size": 0.7}, "PBEsol against r²SCAN": {"on_each_member's_sign": {"agree": 4, "disagree": 0}, "on_each_pair's_order": {"agree": 6, "disagree": 0}, "mean_difference": -1.01, "mean_absolute_difference_as_percent_of_the_mean_size": 5.7, "mean_absolute_difference_in_changes_between_members_as_percent_of_their_mean_size": 4.6}, "RPBE against r²SCAN": {"on_each_member's_sign": {"agree": 4, "disagree": 0}, "on_each_pair's_order": {"agree": 6, "disagree": 0}, "mean_difference": 0.383, "mean_absolute_difference_as_percent_of_the_mean_size": 2.2, "mean_absolute_difference_in_changes_between_members_as_percent_of_their_mean_size": 3.4}}}]}